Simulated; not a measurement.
{"material": "R-3m NaHoS₂(0001) on Fm-3m Mg₂Si(111)", "family": "junctions of semiconductors and insulators", "design": {"substrate": "Mg2Si", "film": "NaHoS2", "fit": 1}, "method": "One abrupt interface between two stoichiometric slabs in vacuum, at 0 K, with the film strained to the substrate. Indices are on the axes of each space group's standard setting. Each crystal was relaxed beforehand in r²SCAN+rVV10 in VASP. The learned potential PET-MAD ranked its faces and endings, and with D3 chose the arrangement, and but for magnetic metals and some other magnets set the film's thinning and inner displacements and each slab's far face, which DFT holds as they are. r²SCAN+rVV10 in our DFT code (PAW, 480 eV, dipole correction) relaxed up to 6 Å on each side of the interface, and the same atoms of each slab alone, for up to three pairs of endings. The values are those of the pair with the highest work of separation less the cost of its two cuts, which is the potential's less what the bare slabs gain in DFT. Band edges are those of the unstrained bulk crystals in HSE06, plus any spin–orbit shift from r²SCAN in VASP, lined up by the atoms' potentials in each slab's middle, and followed to the interface along any field there.", "check_against_measurements": {"summary": "The valence offsets were compared with published measurements on 103 pairs, whatever face was measured, and the conduction offsets on 40, many of them derived from measured gaps. They were 0.91 and 0.93 eV off (root mean square). Half of the valence offsets were within 0.38 eV, but 19 missed by over 1 eV, and the worst by 3.9 eV. Sorted afterwards, those with a face that is said to be made neutral by a partly filled plane, or with a warning of a field, did no better than predicting no change, and those with a gap of over 6 eV were about 1.2 eV off. The work and the dipole are unchecked. About a fifth of the library was added after this comparison: most of its magnets, ordered alloys and semimetals, every crystal of over 24 atoms, and those with Pr, Nd or a noble gas.", "properties": {"valence offset": {"bar": "missed, with a mean error in a change of 0.92 eV, against a bar of 0.35 and 1.76 for predicting no change", "least_change_taken_as_resolved": "0.95 eV"}, "conduction offset": {"bar": "missed, with a mean error in a change of 0.70 eV, against a bar of 0.35 and 1.42 for predicting no change", "least_change_taken_as_resolved": "0.95 eV"}}}, "known_limit": "Where our DFT code holds a lanthanide's 4f shell in the core, it uses pslibrary's PAW files with an added f projector. That projector was set by agreement with VASP, so a repeat in VASP isn't wholly independent. Our DFT code often warns that a k-mesh, which is shifted off Γ, lacks the crystal's symmetry. For 107 bulk crystals with that warning, the HSE06 gaps were within 0.1 eV of VASP's. Its effect on the slabs is untested.", "warnings": ["The 4f electrons of Ho are held in the core, as for a trivalent atom, by pslibrary's PAW files with an added f projector that was set by agreement with VASP.", "Nothing tests how far the two crystals would react in time, or whether this interface could be grown. Other faces, endings or oxygen contents can give very different values."], "caution": "Some of these results are doubtful; see the notes after them.", "substrate": {"formula": "Mg2Si", "space_group": "Fm-3m", "lattice_lengths_A": [6.322, 6.322, 6.322], "face": "(111)", "cells_in_the_ending": 1, "outer_planes_before_relaxing": "Mg, Si at 0.9 Å, Mg at 1.8 Å", "on_the_relaxed_bare_face": "each element's outermost atom lies at a depth of 0.0 Å for Mg and 0.7 Å for Si", "hse06_gap_eV": 0.54, "r2scan_rvv10_gap_without_spin_orbit_coupling_eV": 0.4, "spin_orbit_coupling_included": false, "bare_ionisation_energy_eV": 3.44, "bare_electron_affinity_eV": 2.9}, "film": {"formula": "NaHoS2", "space_group": "R-3m", "lattice_lengths_A": [3.932, 3.932, 19.651], "face": "(0001)", "cells_in_the_ending": 2, "outer_planes_before_relaxing": "Na, S₂ at 1.8 Å", "on_the_relaxed_bare_face": "each element's outermost atom lies at a depth of 0.0 Å for Na, 1.4 Å for S and 2.9 Å for Ho", "note": "The lattice lengths are the unstrained crystal's, and the bare levels the strained film's.", "hse06_gap_eV": 3.11, "r2scan_rvv10_gap_without_spin_orbit_coupling_eV": 2.61, "spin_orbit_coupling_included": true, "bare_ionisation_energy_eV": 3.49, "bare_electron_affinity_eV": 0.38}, "fit": "4 cells of NaHoS₂(0001) on 3 of Mg₂Si(111), with [11-20] along [1-21], in 51.9 Å² and 111 atoms; the film is strained by −1.6% and −1.6% in the plane and +1.2% along its normal", "values": {"valence_offset_eV": -2.2, "conduction_offset_eV": 0.37, "work_of_separation_J_per_m2": 0.51, "shortest_distance_across_A": 2.75, "interface_dipole_eV": -2.15, "alignment": "straddling (type I), with the lower conduction edge in Mg₂Si and the higher valence edge in Mg₂Si"}, "standard_errors": {}, "definitions": {"valence_offset_eV": "The film's valence edge less the substrate's.", "conduction_offset_eV": "The film's conduction edge less the substrate's.", "work_of_separation_J_per_m2": "The energy to part the interface into two relaxed slabs, with the film still strained.", "shortest_distance_across_A": "The shortest distance between an atom of the substrate and one of the film.", "interface_dipole_eV": "How far joining raises the film's levels against the substrate's, from where a common vacuum level puts them."}, "search": ["the learned potential PET-MAD, with D3's dispersion, relaxed 32 placings, and has a work of separation of 0.71 J/m² for this one", "Mg₂Si ends, before relaxing and in one cell of its face, in Mg, Si at 0.9 Å, Mg at 1.8 Å", "NaHoS₂(0001) is made neutral by a partly filled outer plane, and ends, before relaxing and in 2 cells of its face, in Na, S₂ at 1.8 Å", "the potential has no spin, and was given Y in place of Ho"], "other_endings": [], "bonding": "shortest distance across 2.75 Å (Na–Si, the film's atom first); contacts within 1.17 times their covalent radii and 0.7 Å of both atoms' shortest: Na–Si 3.9 per nm² at 2.75–3.10 Å, S–Mg 1.9 per nm² at 2.79 Å, Na–Mg 11.6 per nm² at 3.03–3.40 Å", "structure": {"cell_A": [[0.0, 7.743, 0.0], [-6.705, -3.871, 0.0], [0.0, 0.0, 57.6]], "symbols": "Mg Si Mg Mg Si Mg Mg Si Mg Mg Si Mg Mg Si Mg Mg Si Mg Mg Si Mg Mg Si Mg Mg Si Mg Mg Si Mg Mg Si Mg Mg Si Mg Mg Si Mg Mg Si Mg Mg Si Mg Mg Si Mg Mg Si Mg Mg Si Mg Mg Si Mg Mg Si Mg Mg Si Mg Na S S Ho Ho S S Na Na S S Ho Ho S S Na Na S S Ho Ho S S Na Na S S Ho Ho S S Na Na S S Ho Ho S S Na Na S S Ho Ho S S Na", "substrate_atoms": 63, "positions_from_the_learned_potential_A": [[-4.47, 2.58, 6.73], [-4.47, 0.0, 7.4], [-2.23, 1.29, 8.4], [-4.47, 0.0, 10.17], [-2.23, 1.29, 11.11], [-4.47, 2.58, 12.0], [-2.24, 1.29, 13.83], [-4.47, 2.58, 14.74], [-4.47, -0.0, 15.65], [-4.47, 2.58, 17.48], [-4.47, -0.0, 18.39], [-2.24, 1.29, 19.3], [-4.47, -0.0, 21.13], [-2.24, 1.29, 22.04], [-4.47, 2.58, 22.95], [-2.24, 1.29, 24.78], [-4.48, 2.58, 25.66], [-4.45, -0.05, 26.59], [-4.56, 2.4, 28.37], [-4.46, 0.01, 29.27], [-2.12, 1.21, 30.42], [-6.71, -1.29, 6.73], [-6.71, -3.87, 7.4], [-4.47, -2.58, 8.4], [-6.7, 3.87, 10.17], [-4.47, -2.58, 11.11], [-0.0, 2.58, 12.0], [-4.47, -2.58, 13.83], [-6.71, -1.29, 14.74], [0.0, 0.0, 15.65], [-6.71, -1.29, 17.48], [0.0, 0.0, 18.39], [-4.47, -2.58, 19.3], [0.0, 0.0, 21.13], [-4.47, 5.16, 22.04], [-6.71, -1.29, 22.95], [-4.47, 5.16, 24.78], [-0.01, 2.59, 25.66], [-6.69, -3.82, 26.64], [-0.12, 2.7, 28.43], [-6.68, 3.85, 29.38], [-4.48, -2.57, 29.2], [-2.23, -1.29, 6.73], [-2.23, 3.87, 7.4], [-6.7, 1.29, 8.4], [-2.23, 3.87, 10.17], [-6.7, 1.29, 11.11], [-2.24, 6.45, 12.0], [-0.0, 5.16, 13.83], [-2.24, 6.45, 14.74], [-2.24, 3.87, 15.65], [-2.24, 6.45, 17.48], [-2.24, 3.87, 18.39], [-0.0, 5.16, 19.3], [-2.24, 3.87, 21.13], [0.0, 5.16, 22.04], [-2.24, 6.45, 22.95], [0.0, 5.16, 24.78], [-2.22, 6.45, 25.67], [-2.27, 3.87, 26.63], [-2.05, 6.47, 28.44], [-2.27, 3.83, 29.4], [-0.29, 4.99, 30.91], [-4.25, -0.94, 50.87], [-2.04, -0.94, 49.45], [-5.39, 1.0, 49.49], [-6.53, -0.94, 47.94], [-3.14, 0.99, 47.9], [-4.3, -0.94, 46.38], [-0.91, 4.87, 46.37], [-5.39, 1.0, 44.59], [-2.04, -0.94, 44.59], [-3.16, 1.0, 42.8], [-6.51, -0.94, 42.8], [-0.92, 4.87, 41.27], [-4.28, -0.94, 41.27], [-5.39, 1.0, 39.74], [-2.04, -0.94, 39.74], [-6.51, -0.94, 37.95], [-3.16, 1.0, 37.95], [-4.29, -0.96, 36.12], [-0.92, 0.99, 36.14], [-2.03, -0.95, 34.63], [-5.39, 0.99, 34.61], [-6.57, -0.86, 33.0], [-3.06, 1.05, 32.97], [-4.25, -0.98, 31.77], [-4.25, 2.93, 50.87], [-2.04, 2.93, 49.45], [-5.39, -2.88, 49.49], [-6.53, 2.93, 47.94], [-3.14, 4.87, 47.9], [-4.3, 2.93, 46.38], [-0.91, 1.0, 46.37], [-5.39, -2.87, 44.59], [-2.04, 2.93, 44.59], [-3.16, 4.87, 42.8], [-6.51, 2.93, 42.8], [-0.92, 1.0, 41.27], [-4.28, 2.93, 41.27], [-5.39, -2.87, 39.74], [-2.04, 2.93, 39.74], [-6.51, 2.93, 37.95], [-3.16, 4.87, 37.95], [-4.29, 2.94, 36.12], [-0.9, 4.87, 36.17], [-2.02, 2.95, 34.64], [-5.43, -2.88, 34.57], [-6.57, 2.83, 33.01], [-3.15, 4.86, 33.13], [-4.37, 3.06, 31.52]], "relaxed_positions_A": [[-4.47, 2.58, 6.73], [-4.47, 0.0, 7.4], [-2.23, 1.29, 8.4], [-4.47, 0.0, 10.17], [-2.23, 1.29, 11.11], [-4.47, 2.58, 12.0], [-2.24, 1.29, 13.83], [-4.47, 2.58, 14.74], [-4.47, 0.0, 15.65], [-4.47, 2.58, 17.48], [-4.47, 0.0, 18.39], [-2.24, 1.29, 19.3], [-4.47, 0.0, 21.13], [-2.24, 1.29, 22.04], [-4.47, 2.58, 22.95], [-2.24, 1.29, 24.78], [-4.47, 2.58, 25.67], [-4.47, -0.03, 26.59], [-4.5, 2.44, 28.37], [-4.5, 0.05, 29.32], [-2.12, 1.23, 30.47], [-6.71, -1.29, 6.73], [-6.71, -3.87, 7.4], [-4.47, -2.58, 8.4], [-6.7, 3.87, 10.17], [-4.47, -2.58, 11.11], [0.0, 2.58, 12.0], [-4.47, -2.58, 13.83], [-6.71, -1.29, 14.74], [0.0, 0.0, 15.65], [-6.71, -1.29, 17.48], [0.0, 0.0, 18.39], [-4.47, -2.58, 19.3], [0.0, 0.0, 21.13], [-4.47, 5.16, 22.04], [-6.71, -1.29, 22.95], [-4.47, 5.16, 24.78], [-0.01, 2.59, 25.69], [-6.68, -3.84, 26.62], [-0.15, 2.68, 28.43], [-6.67, 3.86, 29.4], [-4.48, -2.55, 29.23], [-2.23, -1.29, 6.73], [-2.23, 3.87, 7.4], [-6.7, 1.29, 8.4], [-2.23, 3.87, 10.17], [-6.7, 1.29, 11.11], [-2.24, 6.45, 12.0], [0.0, 5.16, 13.83], [-2.24, 6.45, 14.74], [-2.24, 3.87, 15.65], [-2.24, 6.45, 17.48], [-2.24, 3.87, 18.39], [0.0, 5.16, 19.3], [-2.24, 3.87, 21.13], [0.0, 5.16, 22.04], [-2.24, 6.45, 22.95], [0.0, 5.16, 24.78], [-2.23, 6.45, 25.7], [-2.27, 3.88, 26.63], [-2.08, 6.53, 28.43], [-2.27, 3.85, 29.43], [-0.15, 5.16, 30.56], [-4.23, -0.98, 50.93], [-2.03, -0.98, 49.5], [-5.38, 0.96, 49.55], [-6.52, -0.98, 48.0], [-3.13, 0.95, 47.95], [-4.28, -0.98, 46.43], [-0.89, 4.83, 46.43], [-5.38, 0.96, 44.64], [-2.03, -0.98, 44.64], [-3.14, 0.96, 42.86], [-6.5, -0.98, 42.86], [-0.91, 4.83, 41.33], [-4.26, -0.98, 41.33], [-5.38, 0.96, 39.79], [-2.03, -0.98, 39.79], [-6.5, -0.98, 38.01], [-3.15, 0.96, 38.01], [-4.26, -0.98, 36.2], [-0.92, 0.95, 36.23], [-2.01, -0.98, 34.69], [-5.39, 0.95, 34.69], [-6.53, -0.97, 33.19], [-3.07, 1.01, 33.08], [-4.27, -1.02, 31.84], [-4.23, 2.89, 50.93], [-2.03, 2.89, 49.5], [-5.38, -2.92, 49.55], [-6.52, 2.89, 48.0], [-3.13, 4.83, 47.95], [-4.28, 2.89, 46.43], [-0.89, 0.96, 46.43], [-5.38, -2.91, 44.64], [-2.03, 2.89, 44.64], [-3.14, 4.83, 42.86], [-6.5, 2.89, 42.86], [-0.91, 0.96, 41.33], [-4.26, 2.89, 41.33], [-5.38, -2.91, 39.79], [-2.03, 2.89, 39.79], [-6.5, 2.89, 38.01], [-3.15, 4.83, 38.01], [-4.27, 2.88, 36.21], [-0.89, 4.84, 36.23], [-2.01, 2.91, 34.71], [-5.41, -2.92, 34.69], [-6.53, 2.81, 33.13], [-3.15, 4.83, 33.25], [-4.35, 3.08, 31.59]], "largest_force_eV_per_A": 0.03}, "notes_on_the_results": {"warnings": ["NaHoS₂'s bare levels, and so the dipole, are those of its partly filled plane, and may be far from a real surface's. So may the line-up, where the crystals hardly bond."]}, "run_times": ["structure search with the learned potential PET-MAD and D3 (111 atoms): 154 s on 16 vCPUs (AMD EPYC).", "r²SCAN+rVV10 potentials and edges of a bulk crystal in our DFT code, 2 runs (3 to 4 atoms): 4 to 5 s each on 16 vCPUs (AMD EPYC).", "HSE06 band edges of a bulk crystal in our DFT code (3 atoms): 7 s on 16 vCPUs (AMD EPYC).", "HSE06 band edges of a bulk crystal in our DFT code (4 atoms): 23 s on 16 vCPUs (Intel Xeon).", "r²SCAN+rVV10 relaxation of a slab in our DFT code, 3 runs (48 to 111 atoms): 52 to 431 s each on 16 vCPUs (AMD EPYC).", "r²SCAN+rVV10 single point of a slab in our DFT code, 3 runs (48 to 111 atoms): 46 to 159 s each on 16 vCPUs (AMD EPYC, Intel Xeon)."]}